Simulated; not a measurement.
{"material": "amorphous Ge₃₇Si₁₀S₅₃", "family": "chalcogenide glasses", "design": {"Ge": 37, "As": 0, "Sb": 0, "Si": 10, "Ga": 0, "chalcogens": {"S": 100}}, "nominal_atomic_percent": {"Ge": 37, "Si": 10, "S": 53.0}, "method": "One small cell of this glass, which a learned potential quenched from the melt. r²SCAN-D3 in the DFT code relaxed the atoms without spin, in a cell whose volume the potential had set, and HSE06 was run on the result. A gap lies between a cell's highest filled and lowest empty levels at Γ. The gap without tail states leaves about four orbitals per hundred atoms out of each band. The formation energy is from the elements' crystals, with no correction. The quench is many orders of magnitude faster than any real melt's, and the glass has no hydrogen or pores, so a deposited film may be denser or lighter. This composition may crystallise or unmix when it is really melted. In tests r²SCAN-D3 lowered the potential's resting cells by 20 to 75 meV/atom, so the potential's structures are approximate.", "check_against_measurements": "None of these values has been checked against measurements.", "atoms_in_the_cell": {"Ge": 29, "S": 42, "Si": 8}, "shows_crystalline_order": false, "formation_energy_ev_per_atom": -0.323, "r2scan_gap_ev": 1.235, "r2scan_gap_without_tail_states_ev": 2.245, "hse06_gap_ev": 1.619, "hse06_gap_without_tail_states_ev": 2.713, "relaxation": {"converged": true, "steps": 30, "energy_change_ev": -3.151, "largest_force_left_ev_per_angstrom": 0.042}, "structure_from_the_learned_potential": {"cubic_cell_side_angstrom": 12.572, "positions_angstrom": {"Ge": [[5.959, 10.796, 11.779], [7.861, 0.454, 8.706], [9.551, 10.35, 12.523], [0.613, 11.25, 4.612], [12.398, 2.87, 8.408], [1.297, 7.369, 3.528], [10.273, 1.907, 11.221], [0.123, 9.732, 11.799], [5.145, 7.917, 2.183], [7.843, 0.903, 4.92], [10.259, 8.91, 4.01], [6.59, 9.499, 9.544], [0.991, 2.874, 12.184], [2.825, 4.308, 6.289], [2.293, 12.312, 7.561], [11.306, 10.313, 7.635], [3.735, 11.504, 0.092], [4.802, 6.687, 12.462], [9.427, 9.212, 6.379], [4.952, 1.246, 10.582], [2.396, 9.425, 0.203], [8.979, 9.756, 10.192], [12.45, 12.182, 12.26], [4.321, 3.906, 2.391], [3.153, 6.429, 4.942], [12.166, 8.849, 9.481], [10.76, 5.485, 0.065], [7.826, 11.133, 6.055], [1.284, 0.963, 1.277]], "S": [[4.954, 3.212, 11.657], [8.24, 4.256, 2.561], [10.253, 12.539, 0.293], [11.403, 5.708, 2.348], [4.929, 5.959, 3.572], [11.334, 3.126, 0.371], [8.627, 7.713, 2.874], [12.467, 1.225, 10.518], [0.666, 4.228, 5.356], [3.063, 0.105, 10.83], [2.892, 8.766, 2.4], [11.15, 8.977, 0.717], [0.328, 1.642, 3.238], [0.82, 7.137, 8.62], [7.072, 0.554, 2.779], [3.533, 8.225, 11.282], [7.043, 7.738, 8.014], [2.516, 10.088, 8.311], [4.512, 5.715, 9.235], [9.879, 11.56, 9.088], [6.94, 0.218, 11.112], [9.568, 5.346, 5.322], [0.386, 6.087, 11.865], [0.764, 8.914, 5.458], [9.735, 11.106, 3.406], [6.913, 2.91, 5.555], [9.863, 1.889, 4.567], [6.474, 10.202, 4.428], [2.959, 11.462, 5.31], [10.148, 7.864, 9.811], [2.029, 4.511, 2.043], [3.369, 0.302, 1.842], [3.526, 2.77, 4.45], [12.506, 12.093, 6.758], [10.999, 4.527, 9.334], [7.516, 4.499, 9.445], [6.89, 7.289, 11.42], [6.399, 11.307, 7.895], [1.67, 3.973, 9.341], [7.441, 10.088, 1.001], [5.047, 2.18, 8.528], [4.16, 8.152, 6.04]], "Si": [[6.534, 6.398, 9.523], [7.649, 11.114, 2.927], [9.504, 5.839, 3.231], [0.261, 5.493, 9.842], [2.646, 9.57, 6.289], [5.492, 3.904, 9.707], [1.576, 3.279, 3.723], [8.634, 3.607, 4.55]]}}, "structure_relaxed_by_dft": {"cubic_cell_side_angstrom": 12.572, "positions_angstrom": {"Ge": [[6.14, 10.89, 11.847], [7.085, 1.122, 9.057], [9.449, 10.508, 12.384], [0.652, 11.131, 4.479], [12.491, 2.903, 8.36], [1.269, 7.411, 3.417], [10.511, 1.735, 11.245], [0.186, 9.618, 11.76], [5.357, 7.775, 2.225], [8.021, 0.927, 5.137], [10.856, 8.147, 2.827], [6.332, 9.6, 9.442], [1.315, 3.113, 12.486], [2.932, 4.153, 6.29], [2.338, 12.243, 7.429], [11.192, 10.536, 7.518], [3.796, 11.191, 0.11], [5.132, 6.879, 12.316], [9.448, 9.441, 5.839], [4.464, 1.579, 11.578], [2.476, 9.127, 0.115], [8.818, 10.025, 9.945], [0.055, 12.057, 12.348], [4.232, 3.647, 2.356], [3.109, 6.28, 4.818], [12.123, 9.0, 9.312], [10.663, 5.251, 12.529], [7.693, 11.287, 6.282], [1.451, 0.917, 1.259]], "S": [[5.106, 4.603, 11.96], [8.143, 3.936, 2.747], [10.45, 12.43, 0.51], [11.178, 5.703, 2.395], [4.88, 5.757, 3.395], [11.532, 3.035, 0.413], [8.47, 7.571, 2.617], [0.021, 0.848, 10.543], [0.632, 3.938, 5.522], [3.195, 12.33, 10.84], [2.982, 8.585, 2.278], [10.936, 8.84, 0.4], [0.393, 1.237, 3.286], [0.665, 7.193, 8.555], [7.513, 0.665, 2.921], [3.322, 7.69, 11.226], [7.194, 7.977, 7.644], [2.543, 10.063, 8.248], [4.624, 5.934, 8.774], [9.903, 11.771, 8.995], [6.739, 0.521, 11.443], [9.281, 5.528, 5.372], [0.202, 6.129, 11.86], [0.795, 8.774, 5.423], [9.883, 10.874, 3.904], [6.833, 2.768, 5.783], [9.97, 2.049, 5.203], [6.48, 10.342, 4.515], [2.998, 11.32, 5.23], [10.05, 8.169, 9.63], [1.844, 4.24, 2.127], [3.379, 12.474, 1.899], [3.515, 2.571, 4.452], [12.519, 12.151, 6.591], [10.992, 4.47, 9.272], [7.534, 4.635, 9.318], [6.923, 7.552, 11.012], [6.126, 11.815, 7.882], [1.676, 4.125, 9.266], [7.589, 10.268, 1.179], [4.837, 2.365, 9.275], [4.17, 7.986, 5.937]], "Si": [[6.658, 6.579, 9.05], [7.892, 11.184, 3.178], [9.185, 5.708, 3.222], [0.181, 5.546, 9.818], [2.677, 9.417, 6.242], [5.478, 4.325, 9.861], [1.48, 2.959, 3.861], [8.568, 3.605, 4.856]]}}, "run_times": ["a learned potential's quench at 0.5 K/ps in LAMMPS, 4 melts to a run, 4 runs (400 atoms): 5,573 to 8,247 s each on 4 vCPUs (AMD EPYC, Intel Xeon).", "a learned potential's quench of 6 small cells in LAMMPS (81 atoms): 250 s on 4 vCPUs (AMD EPYC).", "r²SCAN-D3 relaxation, 6 runs (79 to 81 atoms): 90 to 247 s each on 16 vCPUs (AMD EPYC, Intel Xeon).", "r²SCAN-D3 single point, 6 runs (79 to 81 atoms): 7 to 16 s each on 16 vCPUs (AMD EPYC, Intel Xeon).", "HSE06 single point, 6 runs (79 to 81 atoms): 15 to 50 s each on 16 vCPUs (AMD EPYC, Intel Xeon)."]}